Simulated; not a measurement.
{"material": "R-3m BaGeF₆(10-10) on I-42m Zr₃GeO₈(001)", "family": "junctions of semiconductors and insulators", "design": {"substrate": "Zr3GeO8", "film": "BaGeF6", "fit": 1}, "method": "One abrupt interface between two stoichiometric slabs in vacuum, at 0 K, with the film strained to the substrate. Indices are on the axes of each space group's standard setting. Each crystal was relaxed beforehand in r²SCAN+rVV10 in VASP. The learned potential PET-MAD ranked its faces and endings, and with D3 chose the arrangement, and but for magnetic metals and some other magnets set the film's thinning and inner displacements and each slab's far face, which DFT holds as they are. r²SCAN+rVV10 in our DFT code (PAW, 480 eV, dipole correction) relaxed up to 6 Å on each side of the interface, and the same atoms of each slab alone, for up to three pairs of endings. The values are those of the pair with the highest work of separation less the cost of its two cuts, which is the potential's less what the bare slabs gain in DFT. Band edges are those of the unstrained bulk crystals in HSE06, plus any spin–orbit shift from r²SCAN in VASP, lined up by the atoms' potentials in each slab's middle, and followed to the interface along any field there.", "check_against_measurements": {"summary": "The valence offsets were compared with published measurements on 103 pairs, whatever face was measured, and the conduction offsets on 40, many of them derived from measured gaps. They were 0.91 and 0.93 eV off (root mean square). Half of the valence offsets were within 0.38 eV, but 19 missed by over 1 eV, and the worst by 3.9 eV. Sorted afterwards, those with a face that is said to be made neutral by a partly filled plane, or with a warning of a field, did no better than predicting no change, and those with a gap of over 6 eV were about 1.2 eV off. The work and the dipole are unchecked. About a fifth of the library was added after this comparison: most of its magnets, ordered alloys and semimetals, every crystal of over 24 atoms, and those with Pr, Nd or a noble gas.", "properties": {"valence offset": {"bar": "missed, with a mean error in a change of 0.92 eV, against a bar of 0.35 and 1.76 for predicting no change", "least_change_taken_as_resolved": "0.95 eV"}, "conduction offset": {"bar": "missed, with a mean error in a change of 0.70 eV, against a bar of 0.35 and 1.42 for predicting no change", "least_change_taken_as_resolved": "0.95 eV"}}}, "known_limit": "Our DFT code often warns that a k-mesh, which is shifted off Γ, lacks the crystal's symmetry. For 107 bulk crystals with that warning, the HSE06 gaps were within 0.1 eV of VASP's. Its effect on the slabs is untested.", "warnings": ["Nothing tests how far the two crystals would react in time, or whether this interface could be grown. Other faces, endings or oxygen contents can give very different values."], "caution": "Some of these results are doubtful; see the notes after them.", "substrate": {"formula": "Zr3GeO8", "space_group": "I-42m", "lattice_lengths_A": [5.009, 5.009, 10.454], "face": "(001)", "cells_in_the_ending": 1, "outer_planes_before_relaxing": "O₂, Zr₂ at 1.0 Å, O₂ at 1.9 Å, O₂ at 2.6 Å", "on_the_relaxed_bare_face": "each element's outermost atom lies at a depth of 0.0 Å for O, 0.9 Å for Zr and 3.6 Å for Ge", "hse06_gap_eV": 5.72, "r2scan_rvv10_gap_without_spin_orbit_coupling_eV": 4.58, "spin_orbit_coupling_included": true, "bare_ionisation_energy_eV": 8.75, "bare_electron_affinity_eV": 3.04}, "film": {"formula": "BaGeF6", "space_group": "R-3m", "lattice_lengths_A": [7.271, 7.271, 7.058], "face": "(10-10)", "cells_in_the_ending": 1, "outer_planes_before_relaxing": "F, F₂ at 0.7 Å, BaGe at 1.4 Å, F₃ at 2.1 Å (the cut goes through a plane of F₃, and leaves it partly filled, with F)", "on_the_relaxed_bare_face": "each element's outermost atom lies at a depth of 0.0 Å for F, 1.3 Å for Ge and 1.5 Å for Ba", "note": "The lattice lengths are the unstrained crystal's, and the bare levels the strained film's.", "hse06_gap_eV": 8.56, "r2scan_rvv10_gap_without_spin_orbit_coupling_eV": 7.0, "spin_orbit_coupling_included": true, "bare_ionisation_energy_eV": 10.78, "bare_electron_affinity_eV": 2.22}, "fit": "1 cell of BaGeF₆(10-10) on 2 of Zr₃GeO₈(001), with [0001] along [110], in 50.2 Å² and 168 atoms; the film is strained by +0.4% and −2.6% in the plane and +1.6% along its normal", "values": {"valence_offset_eV": -2.52, "conduction_offset_eV": 0.32, "work_of_separation_J_per_m2": 0.59, "shortest_distance_across_A": 2.38, "interface_dipole_eV": -0.49, "alignment": "straddling (type I), with the lower conduction edge in Zr₃GeO₈ and the higher valence edge in Zr₃GeO₈"}, "standard_errors": {}, "definitions": {"valence_offset_eV": "The film's valence edge less the substrate's.", "conduction_offset_eV": "The film's conduction edge less the substrate's.", "work_of_separation_J_per_m2": "The energy to part the interface into two relaxed slabs, with the film still strained.", "shortest_distance_across_A": "The shortest distance between an atom of the substrate and one of the film.", "interface_dipole_eV": "How far joining raises the film's levels against the substrate's, from where a common vacuum level puts them."}, "search": ["the learned potential PET-MAD, with D3's dispersion, relaxed 32 placings of 2 pairs of endings, and has a work of separation of 0.61 J/m² for this one", "Zr₃GeO₈ ends, before relaxing and in one cell of its face, in O₂, Zr₂ at 1.0 Å, O₂ at 1.9 Å, O₂ at 2.6 Å", "BaGeF₆ ends, before relaxing and in one cell of its face, in F, F₂ at 0.7 Å, BaGe at 1.4 Å, F₃ at 2.1 Å (the cut goes through a plane of F₃, and leaves it partly filled, with F)"], "other_endings": ["in the same DFT with Zr₃GeO₈ ending in O₂, ZrGe at 0.9 Å, O₂ at 1.9 Å, O₂ at 2.6 Å, which ranks 0.06 J/m² behind: valence offset −2.59 eV, conduction offset +0.25 eV, dipole −0.47 eV and work of separation 0.55 J/m², with a bare ionisation energy of 8.66 eV for Zr₃GeO₈ and F–Zr nearest across (its joined cell's furthest atom, of F, moved 0.71 Å)"], "bonding": "shortest distance across 2.38 Å (F–Zr, the film's atom first); contacts within 1.17 times their covalent radii and 0.7 Å of both atoms' shortest: F–Zr 4.0 per nm² at 2.38–2.39 Å, Ba–O 4.0 per nm² at 2.77–2.89 Å", "structure": {"cell_A": [[5.009, 5.009, 0.0], [-5.009, 5.009, 0.0], [0.0, 0.0, 56.0]], "symbols": "O O Zr Ge O O O O Zr Zr O O O O Zr Ge O O O O Zr Zr O O O O Zr Ge O O O O Zr Zr O O O O Zr Ge O O O O Zr Zr O O O O Zr Ge O O O O Zr Zr O O O O Zr Ge O O O O Zr Zr O O O O Zr Ge O O O O Zr Zr O O O O Zr Ge O O O O Zr Zr O O F F F Ba Ge F F F F F F Ba Ge F F F F F F Ba Ge F F F F F F Ba Ge F F F F F F Ba Ge F F F F F F Ba Ge F F F F F F Ba Ge F F F F F F Ba Ge F F F F F F Ba Ge F F F", "substrate_atoms": 96, "positions_from_the_learned_potential_A": [[3.66, 3.67, 7.45], [1.33, 1.34, 7.45], [5.0, 5.01, 8.38], [2.5, 2.51, 8.15], [-1.43, 6.43, 9.12], [1.42, 3.58, 9.12], [0.96, 0.97, 10.05], [4.04, 4.04, 10.05], [-0.0, 2.51, 10.94], [-2.51, 5.01, 10.94], [-1.53, 6.54, 11.87], [1.53, 3.48, 11.87], [1.07, 1.07, 12.63], [3.94, 3.94, 12.63], [2.5, 2.5, 13.57], [0.0, 0.0, 13.57], [1.07, 3.94, 14.51], [-1.07, 6.08, 14.51], [3.49, 3.49, 15.23], [1.52, 1.52, 15.23], [-2.5, 5.01, 16.18], [0.0, 2.5, 16.18], [0.99, 4.02, 17.14], [-0.99, 5.99, 17.14], [3.57, 3.57, 17.86], [1.44, 1.44, 17.86], [0.0, 0.0, 18.8], [2.5, 2.5, 18.8], [-1.44, 6.44, 19.73], [1.44, 3.57, 19.73], [0.99, 0.99, 20.46], [4.02, 4.02, 20.46], [0.0, 2.5, 21.41], [-2.5, 5.01, 21.41], [-1.52, 6.52, 22.36], [1.53, 3.49, 22.35], [1.06, 1.12, 23.09], [-1.06, 8.9, 23.11], [-2.5, 7.51, 24.06], [-0.0, 0.01, 23.97], [1.07, 3.92, 24.89], [-1.05, 6.1, 24.93], [-1.49, 8.45, 25.88], [1.48, 1.54, 25.78], [-2.74, 4.81, 26.59], [0.2, 2.78, 26.72], [1.17, 4.33, 27.48], [-1.27, 5.7, 27.56], [-1.35, 3.67, 7.45], [1.33, 6.35, 7.45], [-0.01, 5.01, 8.38], [2.5, 7.51, 8.15], [3.58, 6.43, 9.12], [1.42, 8.59, 9.12], [0.96, 5.97, 10.05], [-0.97, 4.04, 10.05], [-0.0, 7.52, 10.94], [2.5, 5.01, 10.94], [-1.53, 1.53, 11.87], [-3.48, 3.48, 11.87], [1.07, 6.08, 12.63], [-1.07, 3.94, 12.63], [-2.5, 2.5, 13.57], [0.0, 5.01, 13.57], [-3.94, 3.94, 14.51], [-1.07, 1.07, 14.51], [-1.52, 3.49, 15.23], [1.52, 6.53, 15.23], [2.5, 5.01, 16.18], [0.0, 7.51, 16.18], [0.99, 9.03, 17.14], [4.02, 5.99, 17.14], [-1.44, 3.57, 17.86], [1.44, 6.44, 17.86], [0.0, 5.01, 18.8], [-2.5, 2.5, 18.8], [3.57, 6.44, 19.73], [1.44, 8.58, 19.73], [0.99, 5.99, 20.46], [-0.99, 4.02, 20.46], [0.0, 7.51, 21.41], [2.5, 5.01, 21.41], [3.49, 6.53, 22.35], [-3.49, 3.49, 22.34], [1.08, 6.09, 23.1], [-1.08, 3.94, 23.1], [2.5, 7.52, 24.04], [-0.0, 5.01, 24.01], [-3.86, 4.02, 24.86], [3.85, 5.99, 24.88], [-1.49, 3.44, 25.76], [1.48, 6.59, 25.78], [2.72, 5.21, 26.6], [-0.2, 7.2, 26.8], [0.98, 8.74, 27.66], [-1.0, 1.32, 27.67], [1.74, 1.93, 48.55], [-0.75, 1.19, 47.88], [-4.03, 4.45, 47.88], [3.45, 3.63, 47.01], [0.9, 1.09, 47.21], [-2.51, 2.7, 46.34], [-2.45, 5.97, 46.44], [0.77, 2.76, 46.44], [0.07, 6.99, 45.79], [1.82, 5.26, 45.79], [0.18, 0.37, 45.69], [-0.85, 4.36, 44.97], [1.7, 6.89, 44.99], [3.35, 3.5, 44.25], [-1.71, 1.73, 44.19], [1.52, 8.49, 44.18], [0.94, 2.89, 43.57], [-2.35, 6.11, 43.55], [0.89, 6.07, 43.61], [0.06, 0.26, 42.85], [2.56, 2.74, 42.81], [-0.82, 4.32, 42.13], [-0.82, 7.58, 42.07], [2.5, 4.39, 42.08], [-3.24, 3.75, 41.43], [-1.55, 1.93, 41.42], [1.77, 2.01, 41.37], [0.89, 6.08, 40.69], [-1.61, 3.58, 40.68], [0.01, 0.14, 39.99], [0.01, 3.41, 39.94], [-1.68, 5.23, 39.95], [2.6, 4.58, 39.3], [-0.72, 7.77, 39.29], [-2.41, 2.84, 39.24], [1.72, 1.91, 38.55], [4.23, 4.41, 38.55], [0.85, 5.99, 37.86], [-4.16, 4.25, 37.81], [-0.84, 1.05, 37.82], [-1.57, 5.42, 37.16], [0.12, 3.6, 37.15], [3.44, 3.68, 37.11], [-2.45, 2.74, 36.42], [0.06, 5.25, 36.42], [1.68, 1.81, 35.73], [1.68, 5.08, 35.68], [-0.01, 6.9, 35.69], [-0.74, 1.25, 35.03], [-4.06, 4.43, 35.02], [-0.74, 4.51, 34.98], [3.41, 3.57, 34.28], [0.88, 1.08, 34.29], [-2.35, 2.61, 33.46], [-2.52, 5.95, 33.5], [0.81, 2.75, 33.6], [0.24, 6.99, 33.08], [1.98, 5.24, 32.65], [0.05, 0.37, 32.86], [-0.73, 4.46, 32.17], [1.74, 6.94, 32.07], [-1.52, 8.06, 31.43], [-1.73, 1.88, 31.13], [-3.42, 3.63, 31.47], [0.91, 2.61, 30.92], [-2.29, 5.92, 30.37], [0.73, 6.34, 30.74], [-0.05, 0.12, 30.01], [2.46, 2.66, 30.01], [-1.12, 7.86, 28.89], [2.29, 4.4, 29.79], [1.44, 2.01, 28.59]], "relaxed_positions_A": [[3.66, 3.67, 7.45], [1.33, 1.34, 7.45], [5.0, 5.01, 8.38], [2.5, 2.51, 8.15], [-1.43, 6.43, 9.12], [1.42, 3.58, 9.12], [0.96, 0.97, 10.05], [4.04, 4.04, 10.05], [-0.0, 2.51, 10.94], [-2.51, 5.01, 10.94], [-1.53, 6.54, 11.87], [1.53, 3.48, 11.87], [1.07, 1.07, 12.63], [3.94, 3.94, 12.63], [2.5, 2.5, 13.57], [0.0, 0.0, 13.57], [1.07, 3.94, 14.51], [-1.07, 6.08, 14.51], [3.49, 3.49, 15.23], [1.52, 1.52, 15.23], [-2.5, 5.01, 16.18], [0.0, 2.5, 16.18], [0.99, 4.02, 17.14], [-0.99, 5.99, 17.14], [3.57, 3.57, 17.86], [1.44, 1.44, 17.86], [0.0, 0.0, 18.8], [2.5, 2.5, 18.8], [-1.44, 6.44, 19.73], [1.44, 3.57, 19.73], [0.99, 0.99, 20.46], [4.02, 4.02, 20.46], [0.0, 2.5, 21.41], [-2.5, 5.01, 21.41], [-1.52, 6.52, 22.36], [1.53, 3.49, 22.35], [1.06, 1.11, 23.1], [-1.06, 8.91, 23.12], [-2.5, 7.51, 24.06], [0.0, 0.01, 23.98], [1.08, 3.92, 24.9], [-1.06, 6.09, 24.94], [-1.49, 8.44, 25.89], [1.48, 1.55, 25.78], [-2.74, 4.83, 26.59], [0.19, 2.78, 26.71], [1.17, 4.32, 27.49], [-1.26, 5.7, 27.56], [-1.35, 3.67, 7.45], [1.33, 6.35, 7.45], [-0.01, 5.01, 8.38], [2.5, 7.51, 8.15], [3.58, 6.43, 9.12], [1.42, 8.59, 9.12], [0.96, 5.97, 10.05], [-0.97, 4.04, 10.05], [-0.0, 7.52, 10.94], [2.5, 5.01, 10.94], [-1.53, 1.53, 11.87], [-3.48, 3.48, 11.87], [1.07, 6.08, 12.63], [-1.07, 3.94, 12.63], [-2.5, 2.5, 13.57], [0.0, 5.01, 13.57], [-3.94, 3.94, 14.51], [-1.07, 1.07, 14.51], [-1.52, 3.49, 15.23], [1.52, 6.53, 15.23], [2.5, 5.01, 16.18], [0.0, 7.51, 16.18], [0.99, 9.03, 17.14], [4.02, 5.99, 17.14], [-1.44, 3.57, 17.86], [1.44, 6.44, 17.86], [0.0, 5.01, 18.8], [-2.5, 2.5, 18.8], [3.57, 6.44, 19.73], [1.44, 8.58, 19.73], [0.99, 5.99, 20.46], [-0.99, 4.02, 20.46], [0.0, 7.51, 21.41], [2.5, 5.01, 21.41], [3.49, 6.52, 22.36], [-3.49, 3.49, 22.35], [1.08, 6.09, 23.1], [-1.08, 3.94, 23.1], [2.5, 7.52, 24.04], [-0.0, 5.01, 24.01], [-3.87, 4.01, 24.87], [3.86, 6.0, 24.9], [-1.5, 3.44, 25.76], [1.49, 6.58, 25.78], [2.72, 5.2, 26.61], [-0.19, 7.2, 26.8], [0.99, 8.75, 27.66], [-0.99, 1.31, 27.66], [1.74, 1.93, 48.49], [-0.75, 1.19, 47.82], [-4.02, 4.45, 47.82], [3.45, 3.63, 46.95], [0.9, 1.09, 47.15], [-2.51, 2.7, 46.27], [-2.44, 5.97, 46.38], [0.78, 2.76, 46.38], [0.07, 6.99, 45.73], [1.82, 5.26, 45.72], [0.18, 0.37, 45.62], [-0.85, 4.36, 44.9], [1.7, 6.89, 44.93], [3.35, 3.5, 44.18], [-1.7, 1.73, 44.13], [1.53, 8.49, 44.12], [0.94, 2.89, 43.5], [-2.35, 6.11, 43.49], [0.89, 6.07, 43.55], [0.06, 0.26, 42.79], [2.57, 2.75, 42.75], [-0.82, 4.32, 42.06], [-0.82, 7.59, 42.01], [2.5, 4.39, 42.02], [-3.24, 3.75, 41.37], [-1.55, 1.93, 41.36], [1.77, 2.01, 41.31], [0.89, 6.08, 40.62], [-1.61, 3.58, 40.62], [0.01, 0.15, 39.93], [0.02, 3.41, 39.88], [-1.67, 5.23, 39.89], [2.6, 4.59, 39.23], [-0.71, 7.77, 39.22], [-2.4, 2.84, 39.18], [1.73, 1.91, 38.49], [4.23, 4.41, 38.49], [0.85, 5.99, 37.8], [-4.16, 4.25, 37.75], [-0.84, 1.05, 37.76], [-1.57, 5.42, 37.1], [0.12, 3.6, 37.09], [3.44, 3.68, 37.05], [-2.45, 2.74, 36.36], [0.06, 5.25, 36.36], [1.68, 1.81, 35.67], [1.69, 5.08, 35.61], [-0.0, 6.9, 35.62], [-0.73, 1.25, 34.97], [-4.05, 4.43, 34.96], [-0.73, 4.51, 34.92], [3.41, 3.56, 34.22], [0.88, 1.08, 34.23], [-2.35, 2.62, 33.44], [-2.52, 5.94, 33.45], [0.8, 2.75, 33.55], [0.24, 6.99, 33.03], [1.98, 5.25, 32.63], [0.05, 0.37, 32.8], [-0.72, 4.46, 32.1], [1.75, 6.95, 32.04], [-1.53, 8.07, 31.44], [-1.71, 1.89, 31.11], [-3.41, 3.64, 31.45], [0.91, 2.62, 30.89], [-2.29, 5.93, 30.38], [0.76, 6.35, 30.7], [-0.04, 0.12, 29.98], [2.47, 2.66, 30.01], [-1.1, 7.84, 28.91], [2.31, 4.41, 29.78], [1.47, 2.01, 28.58]], "largest_force_eV_per_A": 0.026}, "notes_on_the_results": {"warnings": ["BaGeF₆'s bare levels, and so the dipole, are those of its partly filled plane, and may be far from a real surface's. So may the line-up, where the crystals hardly bond."]}, "run_times": ["structure search with the learned potential PET-MAD and D3 (168 atoms): 472 s on 16 vCPUs (AMD EPYC).", "r²SCAN+rVV10 potentials and edges of a bulk crystal in our DFT code, 2 runs (8 to 12 atoms): 5 to 9 s each on 16 vCPUs (AMD EPYC, Intel Xeon).", "HSE06 band edges of a bulk crystal in our DFT code, 2 runs (8 to 12 atoms): 10 to 13 s each on 16 vCPUs (AMD EPYC, Intel Xeon).", "r²SCAN+rVV10 relaxation of a slab in our DFT code, 5 runs (72 to 168 atoms): 35 to 390 s each on 16 vCPUs (AMD EPYC).", "r²SCAN+rVV10 single point of a slab in our DFT code, 5 runs (72 to 168 atoms): 67 to 263 s each on 16 vCPUs (AMD EPYC)."]}